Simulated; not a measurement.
{"series": "Paramagnetic pairs with Si on a site of Al in θ-Al₂O₃, at the charge -1", "what_changes": "its partner (a small v is a vacancy)", "about": "These values are gathered from the members' own records, and the series may have further members that aren't given here. A pair of members is compared in the methods that have both. The methods disagree on it if two put it in opposite orders, each by more than any stated margin, and it's otherwise too close to tell if one is within that margin. Signs are counted likewise. A percentage is null where the mean size is within the margin. Agreement between methods doesn't show that they're right.", "quantities": [{"quantity": "the principal hyperfine coupling of ²⁷Al, for the shell and along the axis where it's largest in HSE06, in MHz", "methods_and_checks": ["These are calculated by DFT in VASP, in HSE06, a dielectric-dependent PBE0, r²SCAN and PBEsol, all at HSE06's static structure, with no spin–orbit coupling. Even in the hybrids, a small isotropic part can be off by tens of per cent or more for that reason, as each record's tests on radicals show. Each cell has one k-point. For the same spin density a coupling goes as 1/S. Against measured couplings, HSE06's median error in size was 7% for nuclei other than transition-metal guests' own, which passed our check, and 39% for those, which missed it: d³ and d⁵ ions were too small, and the d⁷ and d⁸ ions of Co, Ni and Cu too large."], "members": [{"member": "Hf_Al, S = 1/2", "note": "on site 1 of Al's 2 kinds (4 O at a mean 1.77 Å in the crystal) and site 2 of Al's 2 kinds (6 O at a mean 1.93 Å in the crystal)", "HSE06": 87.8, "DD-PBE0": 85.1, "r²SCAN": 90.3, "PBEsol": 102.0}, {"member": "Mg_Al, S = 1/2", "note": "on site 1 of Al's 2 kinds (4 O at a mean 1.77 Å in the crystal) and site 2 of Al's 2 kinds (6 O at a mean 1.93 Å in the crystal); never the lowest charge", "HSE06": 161.0, "DD-PBE0": 158.0, "r²SCAN": 161.0, "PBEsol": 171.0}, {"member": "Si_Al, S = 1/2", "note": "on site 1 of Al's 2 kinds (4 O at a mean 1.77 Å in the crystal) and site 2 of Al's 2 kinds (6 O at a mean 1.93 Å in the crystal); never the lowest charge", "HSE06": 99.6, "DD-PBE0": 97.4, "r²SCAN": 99.9, "PBEsol": 114.0}], "agreement": {"margin": 1.0, "all methods": {"on_each_member's_sign": {"agree": 3, "disagree": 0}, "on_each_pair's_order": {"agree": 3, "disagree": 0}}, "DD-PBE0 against HSE06": {"on_each_member's_sign": {"agree": 3, "disagree": 0}, "on_each_pair's_order": {"agree": 3, "disagree": 0}, "mean_difference": -2.63, "mean_absolute_difference_as_percent_of_the_mean_size": 2.3, "mean_absolute_difference_in_changes_between_members_as_percent_of_their_mean_size": 1.1}, "r²SCAN against HSE06": {"on_each_member's_sign": {"agree": 3, "disagree": 0}, "on_each_pair's_order": {"agree": 3, "disagree": 0}, "mean_difference": 0.933, "mean_absolute_difference_as_percent_of_the_mean_size": 0.8, "mean_absolute_difference_in_changes_between_members_as_percent_of_their_mean_size": 3.4}, "PBEsol against HSE06": {"on_each_member's_sign": {"agree": 3, "disagree": 0}, "on_each_pair's_order": {"agree": 3, "disagree": 0}, "mean_difference": 12.9, "mean_absolute_difference_as_percent_of_the_mean_size": 11.1, "mean_absolute_difference_in_changes_between_members_as_percent_of_their_mean_size": 6.0}}}, {"quantity": "the principal hyperfine coupling of ¹⁷O, for the shell and along the axis where it's largest in HSE06, in MHz", "methods_and_checks": ["These are calculated by DFT in VASP, in HSE06, a dielectric-dependent PBE0, r²SCAN and PBEsol, all at HSE06's static structure, with no spin–orbit coupling. Even in the hybrids, a small isotropic part can be off by tens of per cent or more for that reason, as each record's tests on radicals show. Each cell has one k-point. For the same spin density a coupling goes as 1/S. Against measured couplings, HSE06's median error in size was 7% for nuclei other than transition-metal guests' own, which passed our check, and 39% for those, which missed it: d³ and d⁵ ions were too small, and the d⁷ and d⁸ ions of Co, Ni and Cu too large."], "members": [{"member": "Hf_Al, S = 1/2", "note": "on site 1 of Al's 2 kinds (4 O at a mean 1.77 Å in the crystal) and site 2 of Al's 2 kinds (6 O at a mean 1.93 Å in the crystal)", "HSE06": -127.0, "DD-PBE0": -128.0, "r²SCAN": -132.0, "PBEsol": -125.0}, {"member": "Mg_Al, S = 1/2", "note": "on site 1 of Al's 2 kinds (4 O at a mean 1.77 Å in the crystal) and site 2 of Al's 2 kinds (6 O at a mean 1.93 Å in the crystal); never the lowest charge", "HSE06": -192.0, "DD-PBE0": -194.0, "r²SCAN": -195.0, "PBEsol": -181.0}, {"member": "Si_Al, S = 1/2", "note": "on site 1 of Al's 2 kinds (4 O at a mean 1.77 Å in the crystal) and site 2 of Al's 2 kinds (6 O at a mean 1.93 Å in the crystal); never the lowest charge", "HSE06": -120.0, "DD-PBE0": -122.0, "r²SCAN": -125.0, "PBEsol": -114.0}], "agreement": {"margin": 1.0, "all methods": {"on_each_member's_sign": {"agree": 3, "disagree": 0}, "on_each_pair's_order": {"agree": 3, "disagree": 0}}, "DD-PBE0 against HSE06": {"on_each_member's_sign": {"agree": 3, "disagree": 0}, "on_each_pair's_order": {"agree": 3, "disagree": 0}, "mean_difference": -1.67, "mean_absolute_difference_as_percent_of_the_mean_size": 1.1, "mean_absolute_difference_in_changes_between_members_as_percent_of_their_mean_size": 1.4}, "r²SCAN against HSE06": {"on_each_member's_sign": {"agree": 3, "disagree": 0}, "on_each_pair's_order": {"agree": 3, "disagree": 0}, "mean_difference": -4.33, "mean_absolute_difference_as_percent_of_the_mean_size": 3.0, "mean_absolute_difference_in_changes_between_members_as_percent_of_their_mean_size": 2.8}, "PBEsol against HSE06": {"on_each_member's_sign": {"agree": 3, "disagree": 0}, "on_each_pair's_order": {"agree": 3, "disagree": 0}, "mean_difference": 6.33, "mean_absolute_difference_as_percent_of_the_mean_size": 4.3, "mean_absolute_difference_in_changes_between_members_as_percent_of_their_mean_size": 12.5}}}]}